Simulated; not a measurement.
{"series": "Selective deposition: LaCp₃ [tris(cyclopentadienyl)lanthanum] on a layer of each inhibitor on bare W(110)", "what_changes": "the inhibitor", "about": "These values are gathered from the members' own records, and the series may have further members that aren't given here. A pair of members is compared in the methods that have both. The methods disagree on it if two put it in opposite orders, each by more than any stated margin, and it's otherwise too close to tell if one is within that margin. Signs are counted likewise. A percentage is null where the mean size is within the margin. Agreement between methods doesn't show that they're right.", "quantities": [{"quantity": "the whole precursor's adsorption energy on the full layer, in eV", "methods_and_checks": ["Plane-wave PAW DFT on slabs in the DFT code. Learned potentials proposed the structures, r²SCAN+rVV10 converged them, and any other method is a single point on those. Energies have no zero-point terms. Each member has the fastest of its searched reactions, by transition-state theory at 250 °C and 10 Pa, so the sort can change along the series. A product can fall back until its by-product leaves, or until a further step uses it up, which is assumed to take a second. An H atom that splits off an arriving molecule on a metal is assumed not to return. The layer is one packing in a small periodic cell, on an ideal slab, and a missing molecule repeats in every cell. A real layer has a range of gaps, and boundaries and dirt, and can spread aside to make room. A co-reactant can also change it, as by hydrolysing a silane's remaining ligands. So these numbers don't say whether a real film grows. No barrier in a layer has been checked against a measurement. Forty cases on layers were searched again, from another seed and with twice the effort. In r²SCAN+rVV10, 76 bound states moved by 0.06 eV on average (5% of the binding), and three were lower by 0.2 to 0.9 eV. 126 reactions' tops moved by 0.15 eV (13% of their mean distance from the gas's level): 12 were lower by 0.2 to 1.3 eV, and 14 higher by 0.2 to 1.0. So the fastest rate at 250 °C moved over a hundredfold on 17 of 75 faces. Both searches share their potentials and their rules for sites, and can miss the same path. These are calculated steps on ideal slabs, and no forecast of whether or where a film grows, even where the methods agree. A rule that we built on such steps called 22 of 50 published cases of selective deposition rightly (44%), where always saying “no selectivity” gets 25."], "members": [{"member": "SiMe₃(NMe₂) [(dimethylamino)trimethylsilane]", "note": "It binds more strongly beyond a barrier to its entry.", "r²SCAN+rVV10": -0.93, "rev-vdW-DF2": -0.81, "optB88-vdW": -1.07}, {"member": "aniline", "r²SCAN+rVV10": -1.23, "rev-vdW-DF2": -0.99, "optB88-vdW": -1.34}]}, {"quantity": "the energy of the fastest reaction's top on the full layer, from the reactants, in eV", "methods_and_checks": ["Plane-wave PAW DFT on slabs in the DFT code. Learned potentials proposed the structures, r²SCAN+rVV10 converged them, and any other method is a single point on those. Energies have no zero-point terms. Each member has the fastest of its searched reactions, by transition-state theory at 250 °C and 10 Pa, so the sort can change along the series. A product can fall back until its by-product leaves, or until a further step uses it up, which is assumed to take a second. An H atom that splits off an arriving molecule on a metal is assumed not to return. The layer is one packing in a small periodic cell, on an ideal slab, and a missing molecule repeats in every cell. A real layer has a range of gaps, and boundaries and dirt, and can spread aside to make room. A co-reactant can also change it, as by hydrolysing a silane's remaining ligands. So these numbers don't say whether a real film grows. No barrier in a layer has been checked against a measurement. Forty cases on layers were searched again, from another seed and with twice the effort. In r²SCAN+rVV10, 76 bound states moved by 0.06 eV on average (5% of the binding), and three were lower by 0.2 to 0.9 eV. 126 reactions' tops moved by 0.15 eV (13% of their mean distance from the gas's level): 12 were lower by 0.2 to 1.3 eV, and 14 higher by 0.2 to 1.0. So the fastest rate at 250 °C moved over a hundredfold on 17 of 75 faces. Both searches share their potentials and their rules for sites, and can miss the same path. These are calculated steps on ideal slabs, and no forecast of whether or where a film grows, even where the methods agree. A rule that we built on such steps called 22 of 50 published cases of selective deposition rightly (44%), where always saying “no selectivity” gets 25."], "members": [{"member": "aniline", "note": "LaCp₃ → C₁₅H₁₄La* + H*, by C–H scission. Somewhere on its path inhibitors have moved across the face, with no barrier calculated for that.", "r²SCAN+rVV10": 0.08, "rev-vdW-DF2": 0.32, "optB88-vdW": 0.25}]}, {"quantity": "the whole precursor's adsorption energy on the layer with one molecule missing, in eV", "methods_and_checks": ["Plane-wave PAW DFT on slabs in the DFT code. Learned potentials proposed the structures, r²SCAN+rVV10 converged them, and any other method is a single point on those. Energies have no zero-point terms. Each member has the fastest of its searched reactions, by transition-state theory at 250 °C and 10 Pa, so the sort can change along the series. A product can fall back until its by-product leaves, or until a further step uses it up, which is assumed to take a second. An H atom that splits off an arriving molecule on a metal is assumed not to return. The layer is one packing in a small periodic cell, on an ideal slab, and a missing molecule repeats in every cell. A real layer has a range of gaps, and boundaries and dirt, and can spread aside to make room. A co-reactant can also change it, as by hydrolysing a silane's remaining ligands. So these numbers don't say whether a real film grows. No barrier in a layer has been checked against a measurement. Forty cases on layers were searched again, from another seed and with twice the effort. In r²SCAN+rVV10, 76 bound states moved by 0.06 eV on average (5% of the binding), and three were lower by 0.2 to 0.9 eV. 126 reactions' tops moved by 0.15 eV (13% of their mean distance from the gas's level): 12 were lower by 0.2 to 1.3 eV, and 14 higher by 0.2 to 1.0. So the fastest rate at 250 °C moved over a hundredfold on 17 of 75 faces. Both searches share their potentials and their rules for sites, and can miss the same path. These are calculated steps on ideal slabs, and no forecast of whether or where a film grows, even where the methods agree. A rule that we built on such steps called 22 of 50 published cases of selective deposition rightly (44%), where always saying “no selectivity” gets 25."], "members": [{"member": "SiMe₃(NMe₂) [(dimethylamino)trimethylsilane]", "r²SCAN+rVV10": -2.57, "rev-vdW-DF2": -2.26, "optB88-vdW": -2.23}, {"member": "aniline", "r²SCAN+rVV10": -1.95, "rev-vdW-DF2": -1.67, "optB88-vdW": -1.59}]}, {"quantity": "the energy of the fastest reaction's top on the layer with one molecule missing, from the reactants, in eV", "methods_and_checks": ["Plane-wave PAW DFT on slabs in the DFT code. Learned potentials proposed the structures, r²SCAN+rVV10 converged them, and any other method is a single point on those. Energies have no zero-point terms. Each member has the fastest of its searched reactions, by transition-state theory at 250 °C and 10 Pa, so the sort can change along the series. A product can fall back until its by-product leaves, or until a further step uses it up, which is assumed to take a second. An H atom that splits off an arriving molecule on a metal is assumed not to return. The layer is one packing in a small periodic cell, on an ideal slab, and a missing molecule repeats in every cell. A real layer has a range of gaps, and boundaries and dirt, and can spread aside to make room. A co-reactant can also change it, as by hydrolysing a silane's remaining ligands. So these numbers don't say whether a real film grows. No barrier in a layer has been checked against a measurement. Forty cases on layers were searched again, from another seed and with twice the effort. In r²SCAN+rVV10, 76 bound states moved by 0.06 eV on average (5% of the binding), and three were lower by 0.2 to 0.9 eV. 126 reactions' tops moved by 0.15 eV (13% of their mean distance from the gas's level): 12 were lower by 0.2 to 1.3 eV, and 14 higher by 0.2 to 1.0. So the fastest rate at 250 °C moved over a hundredfold on 17 of 75 faces. Both searches share their potentials and their rules for sites, and can miss the same path. These are calculated steps on ideal slabs, and no forecast of whether or where a film grows, even where the methods agree. A rule that we built on such steps called 22 of 50 published cases of selective deposition rightly (44%), where always saying “no selectivity” gets 25."], "members": [{"member": "SiMe₃(NMe₂) [(dimethylamino)trimethylsilane]", "note": "LaCp₃ → C₁₅H₁₄La* + H*, by C–H scission, where the product has changes beyond this equation (1 C₅H₅ parted from the La).", "r²SCAN+rVV10": -2.14, "rev-vdW-DF2": -1.73, "optB88-vdW": -1.68}, {"member": "aniline", "note": "LaCp₃ → C₁₅H₁₄La* + H*, by C–H scission.", "r²SCAN+rVV10": -1.45, "rev-vdW-DF2": -1.2, "optB88-vdW": -1.24}]}]}